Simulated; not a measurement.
{"series": "Local modes of Al_Zn–H_i(0) across hosts", "what_changes": "the host", "about": "These values are gathered from the members' own records, and the series may have further members that aren't given here. A pair of members is compared in the methods that have both. The methods disagree on it if two put it in opposite orders, each by more than any stated margin, and it's otherwise too close to tell if one is within that margin. Signs are counted likewise. A percentage is null where the mean size is within the margin. Agreement between methods doesn't show that they're right.", "quantities": [{"quantity": "the harmonic wavenumber of the highest local vibrational mode of the defect's light atoms and their neighbours, in cm⁻¹", "methods_and_checks": ["Plane-wave PAW DFT in VASP, by finite displacements, in cells of 64 to 224 sites. Each method relaxes the defect itself, on one fixed lattice. A mode counts as local only outside the host's phonon bands, so a defect with none may still vibrate faster than one whose mode lies in a gap between them. Another method's value is for the mode that is highest in r²SCAN, though it may not be that method's own highest. It's r²SCAN's value times their ratio, which may be from a smaller cell or fewer k-points. A small v is a vacancy. For modes of H, r²SCAN passed a check against 43 measured lines, mostly stretches, in Si, Ge, III–V and II–VI compounds and oxides. Taking the anharmonic fundamental where one is given, it was 3.3% off on average and 12% at worst, and its changes between defects in one host were 15% off, with the right sign in all 61 that were over 3%. Ten of those stretches have only a harmonic value, which was 5% too high on average. With the same anharmonic shifts, HSE06 was about 4% off (mostly too high), PBEsol 6% (mostly too low) and RPBE 3%."], "members": [{"member": "zinc-blende ZnS", "note": "In r²SCAN it lies 373% above the host's phonon bands. The light atom with the largest share is H (98%), which is nearest to Al at 1.64 Å.", "r²SCAN": 1663.0, "HSE06": 1651.0, "PBEsol": 1573.0, "RPBE": 1619.0}, {"member": "zinc-blende ZnSe", "note": "In r²SCAN it lies 590% above the host's phonon bands. The light atom with the largest share is H (97%), which is nearest to Al at 1.62 Å.", "r²SCAN": 1714.0, "HSE06": 1701.0, "PBEsol": 1608.0, "RPBE": 1672.0}, {"member": "zinc-blende ZnTe", "note": "In r²SCAN it lies 780% above the host's phonon bands. The light atom with the largest share is H (97%), which is nearest to Al at 1.60 Å.", "r²SCAN": 1791.0, "HSE06": 1775.0, "PBEsol": 1676.0, "RPBE": 1730.0}], "agreement": {"margin": 10.0, "all methods": {"on_each_member's_sign": {"agree": 3, "disagree": 0}, "on_each_pair's_order": {"agree": 3, "disagree": 0}}, "HSE06 against r²SCAN": {"on_each_member's_sign": {"agree": 3, "disagree": 0}, "on_each_pair's_order": {"agree": 3, "disagree": 0}, "mean_difference": -13.7, "mean_absolute_difference_as_percent_of_the_mean_size": 0.8, "mean_absolute_difference_in_changes_between_members_as_percent_of_their_mean_size": 3.1}, "PBEsol against r²SCAN": {"on_each_member's_sign": {"agree": 3, "disagree": 0}, "on_each_pair's_order": {"agree": 3, "disagree": 0}, "mean_difference": -104.0, "mean_absolute_difference_as_percent_of_the_mean_size": 6.0, "mean_absolute_difference_in_changes_between_members_as_percent_of_their_mean_size": 19.5}, "RPBE against r²SCAN": {"on_each_member's_sign": {"agree": 3, "disagree": 0}, "on_each_pair's_order": {"agree": 3, "disagree": 0}, "mean_difference": -49.0, "mean_absolute_difference_as_percent_of_the_mean_size": 2.8, "mean_absolute_difference_in_changes_between_members_as_percent_of_their_mean_size": 14.8}}}]}